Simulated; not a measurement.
{"series": "Core-level shifts of the host's atoms around a guest on a site of O next to a vacancy of Zr in Hf₀.₅Zr₀.₅O₂ in hafnia's polar orthorhombic form, with Hf and Zr in alternate (001) planes", "what_changes": "the guest and the charge, and with them at times the shape or the kind of site", "about": "These values are gathered from the members' own records, and the series may have further members that aren't given here. A pair of members is compared in the methods that have both. The methods disagree on it if two put it in opposite orders, each by more than any stated margin, and it's otherwise too close to tell if one is within that margin. Signs are counted likewise. A percentage is null where the mean size is within the margin. Agreement between methods doesn't show that they're right.", "quantities": [{"quantity": "the O 1s shift of any O that is bonded to H, or else of the defect's own O, or else of the one whose bonds it changes most, or if our count of bonds finds none, of the one within 5.5 Å that has the largest initial-state shift, against its own site in the perfect crystal (or, if it's on none, the mean of the sites), in eV", "methods_and_checks": ["Each is a ΔSCF shift in VASP, with a whole core hole, on r²SCAN's structure in a cell of 144 sites, and is positive for a higher binding energy. A small v is a vacancy. This method missed its lab check: r²SCAN's shifts of hosts' atoms were a mean 56% off those measured for the same bonds at surfaces, at interfaces and in films, mostly too large at charged defects and too small at neutral ones, and its shifts of guests were 89% off. That of Si–H in silicon had the wrong sign, and no metal's line was checked."], "members": [{"member": "F_O–v_Zr(-1)", "note": "The O is on or near a site of its own, 1.7 Å from the nearest part of the defect, and has 1 O at 1.49 Å and 1 Hf at 2.12 Å. The site of O that holds F is of kind 3 of 4, which has 2 Hf at 2.04 to 2.13 Å and 1 Zr at 2.17 Å in the perfect crystal. Another O's initial-state shift in r²SCAN is the other way, -0.94 eV against this one's +1.08.", "r²SCAN": 1.32, "HSE06": 1.39, "PBEsol": 1.21}, {"member": "F_O–v_Zr(-3)", "note": "The O is on or near a site of its own, 2.3 Å from the nearest part of the defect, and has 2 Hf at 2.06 to 2.08 Å and 1 Zr at 2.12 Å. The site of O that holds F is of kind 4 of 4, which has 2 Zr at 2.04 to 2.16 Å and 1 Hf at 2.13 Å in the perfect crystal.", "r²SCAN": -1.24, "HSE06": -1.31, "PBEsol": -1.19}], "agreement": {"margin": 0.1, "all methods": {"on_each_member's_sign": {"agree": 2, "disagree": 0}, "on_each_pair's_order": {"agree": 1, "disagree": 0}}, "HSE06 against r²SCAN": {"on_each_member's_sign": {"agree": 2, "disagree": 0}, "on_each_pair's_order": {"agree": 1, "disagree": 0}, "mean_difference": 0.0, "mean_absolute_difference_as_percent_of_the_mean_size": 5.5, "mean_absolute_difference_in_changes_between_members_as_percent_of_their_mean_size": 5.5}, "PBEsol against r²SCAN": {"on_each_member's_sign": {"agree": 2, "disagree": 0}, "on_each_pair's_order": {"agree": 1, "disagree": 0}, "mean_difference": -0.03, "mean_absolute_difference_as_percent_of_the_mean_size": 6.3, "mean_absolute_difference_in_changes_between_members_as_percent_of_their_mean_size": 6.3}}}, {"quantity": "the Hf 4f shift of the defect's own Hf, or else of the one whose bonds it changes most, or if our count of bonds finds none, of the one within 5.5 Å that has the largest initial-state shift, against its own site in the perfect crystal (or, if it's on none, the mean of the sites), in eV", "methods_and_checks": ["Each is a ΔSCF shift in VASP, with a whole core hole, on r²SCAN's structure in a cell of 144 sites, and is positive for a higher binding energy. A small v is a vacancy. This method missed its lab check: r²SCAN's shifts of hosts' atoms were a mean 56% off those measured for the same bonds at surfaces, at interfaces and in films, mostly too large at charged defects and too small at neutral ones, and its shifts of guests were 89% off. That of Si–H in silicon had the wrong sign, and no metal's line was checked. In our tests on a few gas molecules, this PAW file for Hf, with its frozen core, made Hf 4f shifts from the HfO₂ molecule's line about 0.3 eV (19%) larger than all-electron ΔSCF's in PySCF."], "members": [{"member": "F_O–v_Zr(-1)", "note": "The Hf is on or near a site of its own, 2.1 Å from the nearest part of the defect, and has 6 O at 2.05 to 2.24 Å and 1 F at 2.13 Å. The site of O that holds F is of kind 3 of 4, which has 2 Hf at 2.04 to 2.13 Å and 1 Zr at 2.17 Å in the perfect crystal.", "r²SCAN": -0.1, "HSE06": -0.11, "PBEsol": -0.1}, {"member": "F_O–v_Zr(-3)", "note": "The Hf is on or near a site of its own, 2.1 Å from the nearest part of the defect, and has 6 O at 2.02 to 2.26 Å and 1 F at 2.11 Å. The site of O that holds F is of kind 4 of 4, which has 2 Zr at 2.04 to 2.16 Å and 1 Hf at 2.13 Å in the perfect crystal.", "r²SCAN": -0.14, "HSE06": -0.13, "PBEsol": -0.16}], "agreement": {"margin": 0.1, "all methods": {"on_each_member's_sign": {"agree": 1, "disagree": 0, "too_close_to_tell": 1}, "on_each_pair's_order": {"agree": 0, "disagree": 0, "too_close_to_tell": 1}}, "HSE06 against r²SCAN": {"on_each_member's_sign": {"agree": 1, "disagree": 0, "too_close_to_tell": 1}, "on_each_pair's_order": {"agree": 0, "disagree": 0, "too_close_to_tell": 1}, "mean_difference": 0.0, "mean_absolute_difference_as_percent_of_the_mean_size": 8.3, "mean_absolute_difference_in_changes_between_members_as_percent_of_their_mean_size": null}, "PBEsol against r²SCAN": {"on_each_member's_sign": {"agree": 1, "disagree": 0, "too_close_to_tell": 1}, "on_each_pair's_order": {"agree": 0, "disagree": 0, "too_close_to_tell": 1}, "mean_difference": -0.01, "mean_absolute_difference_as_percent_of_the_mean_size": 8.3, "mean_absolute_difference_in_changes_between_members_as_percent_of_their_mean_size": null}}}]}